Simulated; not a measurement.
{"reaction": "WF6 + SiH2I2 → WF5I + SiH2FI", "what": "Exchange of ligands in the gas: F on W changes places with I on the Si of SiH2I2.", "about": "One reaction of two uncharged molecules in the gas. The first is a precursor for atomic layer or chemical vapour deposition, a fragment of one or the product of its earlier exchanges, and the other a co-reactant, etchant, by-product or radical that it may meet. Such reactions run where doses overlap, and are only analogues of those on a surface. The reaction was listed by rule, so the same pair may react faster in another way, and its molecules may never have been made. Each is taken as a monomer, though some, such as BH3 and many of Al's, dimerise. Formulas show which atoms are joined, and no multiple bonds.", "method": {"program": "PySCF 2.15.1, in Gaussian basis sets with density fitting. Elements beyond Kr have scalar-relativistic core potentials, and lighter ones no relativity.", "search": "The learned potential OrbMol-v2 searched each molecule's shapes, conformers and spins. It sought the path from random guesses with the bonds half made, and by drawing the free molecules together, and followed each saddle down on both sides. Isomers of one complex are taken to interconvert freely.", "structures": "The lowest few forms of each molecule and the lowest path's saddles were relaxed in ωB97X-D3(BJ), in def2-TZVP with def2-SVP on C and H. So were that path's intermediates, and the reactants' complex and the deepest one where the potential binds them by over 34 kJ/mol, in one whole spin. That functional also gave the harmonic vibrations (by finite differences), the dipoles, the Mayer bond orders and the Hirshfeld charges, whose free atoms are spherical, spin-restricted Hartree–Fock ones.", "energies": "Single points on those structures in def2-TZVPD, with no counterpoise correction. ωB97M-V is the main method, and each molecule has the spin that is lowest in it. Open shells are unrestricted, and so is a singlet saddle, pair's complex or molecule with a partly filled d shell, where ωB97X-D3(BJ) finds that lower. Those states were tested for stability only in that functional, from which the others start. The d⁰ molecules of Cr, Ru and Os were tested too, unless a doubt says otherwise, but are taken as open shells only where all four functionals prefer that by 8 kJ/mol or more, since exact exchange favours it. Other singlet molecules are restricted and untested. r²SCAN has no exact exchange, and usually puts barriers too low. Spin–orbit coupling is left out, but for the levels of free O, OH and halogen atoms, which are from separate first-order PBE0 runs in our DFT code.", "CCSD(T)": "On restricted Hartree–Fock orbitals with a frozen core, in def2-TZVPP, plus MP2's change on going to def2-QZVPP. It isn't extrapolated to a complete basis. Transition metals' outer s and p shells, and the d shells of Ga to Br and In to I, are correlated in these valence bases with no counterpoise correction, which overbinds their saddles and complexes (by up to 26 kJ/mol, or 39%, in a few tests in MP2).", "thermal_terms": "Ideal gases at 1 bar, of rigid rotors with unscaled harmonic vibrations, each in one conformer. The entropy of modes under about 100 cm⁻¹ is damped by Grimme's formula. All the methods share these terms.", "rates": "Transition-state theory from the free reactants over each saddle, with Eckart's tunnelling. That is in series with their meeting, as hard spheres 5 Å across, and with the products' parting, by detailed balance with such a meeting (or for a single product, with its falling apart at kT/h). They're forward rates, in the limit of high pressure, with any complex in a steady state. An error of 10 kJ/mol changes one eightfold at 300 °C. The shared entropies' error can be tenfold too, and isn't in the spread."}, "known_errors": ["Against measurements on small molecules, ωB97M-V missed three of our five marks. Its reaction enthalpies are off by 7 kJ/mol on average (8%) in 27 cases with no transition metal, which passed, and by 20 (24%) in 14 with one, which missed. Its 16 rates of abstraction are off threefold on average, which passed. Its 12 other rates are off twentyfold, and their changes between like cases by 106%, which missed. The worst are its only two of transition metals: Ti(NMe2)4 with NH3 is ten million times too slow, for no known reason, and Fe(CO)4 with H2, which changes spin, 20,000 times too fast. Its 20 activation energies are off by 7 kJ/mol (42%), which missed. In that order CCSD(T), which lacks that Ti case, is off by 6%, 16%, elevenfold, eightfold and 21%. Four more cases have no calculated rate. Nearly all the rates are of silanes and germanes, and none is of Mo, W, Ru, Rh or Ir, nor of an exchange between centres, a silylation, an addition to an oxo or a transfer of O.", "In 47 random cases with a rate, most of them small, a separate search from other random starts gave one over ten times higher in 1 (2%), by 300,000 times, and over ten times lower in 2.", "DFT refines only the potential's lowest saddle for a stage, unless that fails. "], "molecules": {"WF6": {"spin": "singlet", "reacting_bonds": ["W–F 1.84 Å, order 1.09"], "charges_e": ["W +0.99"], "dipole_D": 0.0, "symmetry_number": 24}, "SiH2I2": {"spin": "singlet", "reacting_bonds": ["Si–I 2.41 Å, order 1.18"], "charges_e": ["Si +0.24"], "dipole_D": 0.84, "symmetry_number": 2}, "WF5I": {"spin": "singlet", "reacting_bonds": ["W–I 2.60 Å, order 1.25"], "charges_e": ["W +0.85"], "dipole_D": 1.58, "symmetry_number": 4}, "SiH2FI": {"spin": "singlet", "reacting_bonds": ["Si–F 1.60 Å, order 1.11"], "charges_e": ["Si +0.39"], "dipole_D": 1.24, "symmetry_number": 1}}, "reaction_enthalpy_at_298_K_kJ_mol": {"ωB97M-V": 12.0, "PW6B95-D3(BJ)": -0.2, "PBE0-D3(BJ)": 7.6, "r²SCAN-D4": 2.9, "CCSD(T)": -0.8, "range": "12.8 kJ/mol, of values near zero", "signs": "too near zero to tell"}, "of_which_zero_point_kJ_mol": 0.1, "reaction_entropy_at_298_K_J_mol_K": 21.1, "ωB97M-V_reaction_free_energy_at_1_bar_kJ_mol": {"100 °C": 4.1, "200 °C": 2.2, "300 °C": 0.2, "400 °C": -1.7}, "paths": [{"whole_spin": "singlet", "tries": 192, "path": "The lowest found. A lower one may exist.", "stages": [{"saddle_between": "the reactants' complex and the products' complex, by descents in DFT", "imaginary_mode_cm-1": "125i", "enthalpy_over_the_free_reactants_at_298_K_kJ_mol": {"ωB97M-V": 124.9, "PW6B95-D3(BJ)": 110.1, "PBE0-D3(BJ)": 123.1, "r²SCAN-D4": 119.4, "range": "14.8 kJ/mol, 12% of their mean size", "signs": "agree"}, "of_which_zero_point_kJ_mol": 4.7, "entropy_at_298_K_J_mol_K": -172.4, "parting": ["W–F 2.18 Å, order 0.36", "Si–I 2.71 Å, order 0.62"], "forming": ["W–I 2.80 Å, order 0.75", "Si–F 1.79 Å, order 0.61"], "charge_on_the_first_reactants_atoms_e": -0.1, "structure_Å": "W 0.00 0.00 0.00; F -0.64 -1.07 -1.37; F -0.71 1.69 -0.17; F 1.33 -1.26 0.10; F 1.72 1.27 0.44; F -1.68 -0.49 0.58; F 0.23 0.09 1.83; I 1.34 0.87 -2.30; Si 2.57 2.51 -0.53; H 1.54 3.55 -0.58; H 3.51 2.61 0.60; I 4.22 3.03 -2.30"}]}], "rates": {"°C": [100, 200, 300, 400], "log10_rate_constant_cm3_per_molecule_and_s": {"ωB97M-V": [-33.0, -29.2, -26.7, -24.9], "PW6B95-D3(BJ)": [-30.9, -27.6, -25.3, -23.8], "PBE0-D3(BJ)": [-32.7, -29.0, -26.5, -24.8], "r²SCAN-D4": [-32.2, -28.6, -26.2, -24.5], "range": [2.1, 1.6, 1.4, 1.1]}, "ωB97M-V_log10_chance_per_collision": [-23.2, -19.5, -17.0, -15.3], "ωB97M-V_limited_at_300_°C_by": "a saddle", "ωB97M-V_tunnelling_factor_at_the_highest_saddle": [1.0, 1.0, 1.0, 1.0]}, "run_times": ["search over shapes, conformers and spins, with the learned potential OrbMol-v2, 4 runs (5 to 7 atoms): 8 to 23 s each on 4 vCPUs (AMD EPYC, Intel Xeon).", "ωB97X-D3(BJ) relaxations and vibrations, and single points in four functionals, in PySCF, 2 runs (7 atoms): 278 to 457 s each on 8 vCPUs (AMD EPYC).", "ωB97X-D3(BJ) relaxations and vibrations, and single points in four functionals, in PySCF, 2 runs (5 atoms): 83 to 118 s each on 4 vCPUs (AMD EPYC, Intel Xeon).", "search for a reaction's path, with the learned potential OrbMol-v2, 2 runs (12 atoms): 145 to 588 s each on 16 vCPUs (AMD EPYC, Intel Xeon).", "ωB97X-D3(BJ) saddle search and vibrations, and single points in four functionals, in PySCF (12 atoms): 5,657 s on 16 vCPUs (AMD EPYC).", "CCSD(T) in a triple-zeta basis, and MP2 in that and a quadruple-zeta one, in PySCF, 2 runs (7 atoms): 630 to 987 s each on 16 vCPUs (AMD EPYC, Intel Xeon).", "CCSD(T) in a triple-zeta basis, and MP2 in that and a quadruple-zeta one, in PySCF (5 atoms): 122 s on 8 vCPUs (AMD EPYC).", "CCSD(T) in a triple-zeta basis, and MP2 in that and a quadruple-zeta one, in PySCF (5 atoms): 98 s on 4 vCPUs (AMD EPYC)."]}